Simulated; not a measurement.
{"series": "The ideal strength of W5Si3-type crystals in shear on (1 1 0) along [1 -1 1]", "what_changes": "the crystal", "about": "These values are gathered from the members' own records, and the series may have further members that aren't given here. A pair of members is compared in the methods that have both. The methods disagree on it if two put it in opposite orders, each by more than any stated margin, and it's otherwise too close to tell if one is within that margin. Signs are counted likewise. A percentage is null where the mean size is within the margin. Agreement between methods doesn't show that they're right.", "quantities": [{"quantity": "the peak stress, in GPa", "methods_and_checks": ["The ideal strength is the first peak of the true stress against the engineering strain, along a path that keeps the cell's periodicity and the symmetry that the load leaves. It is an upper bound for a crystal with no defects, and real ones usually fail far below it. Each functional followed its own path in VASP 6.6.1 (a patched build). On the cases calculated so far, the main method missed its check against published measurements, most of them taken from abstracts or at second hand: a crystal's lowest limit in shear differed from the stress at an indenter's first pop-in by 38% (1.9 GPa) at the median of 22 crystals, and was the higher in 12, and the order was right in 83% of the pairs whose measurements differ by over 30%."], "members": [{"member": "W5Si3-type Mo5Si3", "r2SCAN": 19.4, "PBEsol": 19.5, "RPBE": 17.4}, {"member": "W5Si3-type W5Si3", "r2SCAN": 19.0, "PBEsol": 18.6, "RPBE": 16.6}], "agreement": {"margin": 0.2, "all methods": {"on_each_member's_sign": {"agree": 2, "disagree": 0}, "on_each_pair's_order": {"agree": 1, "disagree": 0}}, "PBEsol against r2SCAN": {"on_each_member's_sign": {"agree": 2, "disagree": 0}, "on_each_pair's_order": {"agree": 1, "disagree": 0}, "mean_difference": -0.15, "mean_absolute_difference_as_percent_of_the_mean_size": 1.3, "mean_absolute_difference_in_changes_between_members_as_percent_of_their_mean_size": 125.0}, "RPBE against r2SCAN": {"on_each_member's_sign": {"agree": 2, "disagree": 0}, "on_each_pair's_order": {"agree": 1, "disagree": 0}, "mean_difference": -2.2, "mean_absolute_difference_as_percent_of_the_mean_size": 11.5, "mean_absolute_difference_in_changes_between_members_as_percent_of_their_mean_size": 100.0}}}, {"quantity": "the strain at the peak, in per cent", "methods_and_checks": ["The ideal strength is the first peak of the true stress against the engineering strain, along a path that keeps the cell's periodicity and the symmetry that the load leaves. It is an upper bound for a crystal with no defects, and real ones usually fail far below it. Each functional followed its own path in VASP 6.6.1 (a patched build). On the cases calculated so far, the main method missed its check against published measurements, most of them taken from abstracts or at second hand: a crystal's lowest limit in shear differed from the stress at an indenter's first pop-in by 38% (1.9 GPa) at the median of 22 crystals, and was the higher in 12, and the order was right in 83% of the pairs whose measurements differ by over 30%."], "members": [{"member": "W5Si3-type Mo5Si3", "r2SCAN": 24.5, "PBEsol": 23.3, "RPBE": 23.4}, {"member": "W5Si3-type W5Si3", "r2SCAN": 22.8, "PBEsol": 21.9, "RPBE": 21.9}], "agreement": {"margin": 2.0, "all methods": {"on_each_member's_sign": {"agree": 2, "disagree": 0}, "on_each_pair's_order": {"agree": 0, "disagree": 0, "too_close_to_tell": 1}}, "PBEsol against r2SCAN": {"on_each_member's_sign": {"agree": 2, "disagree": 0}, "on_each_pair's_order": {"agree": 0, "disagree": 0, "too_close_to_tell": 1}, "mean_difference": -1.05, "mean_absolute_difference_as_percent_of_the_mean_size": 4.4, "mean_absolute_difference_in_changes_between_members_as_percent_of_their_mean_size": null}, "RPBE against r2SCAN": {"on_each_member's_sign": {"agree": 2, "disagree": 0}, "on_each_pair's_order": {"agree": 0, "disagree": 0, "too_close_to_tell": 1}, "mean_difference": -1.0, "mean_absolute_difference_as_percent_of_the_mean_size": 4.2, "mean_absolute_difference_in_changes_between_members_as_percent_of_their_mean_size": null}}}]}